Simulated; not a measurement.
{"reaction": "CrO2Cl2 + CO → CrOCl2 + CO2", "what": "Abstraction in the gas: CO takes O from Cr.", "about": "One reaction of two uncharged molecules in the gas. The first is a precursor for atomic layer or chemical vapour deposition, a fragment of one or the product of its earlier exchanges, and the other a co-reactant, etchant, by-product or radical that it may meet. Such reactions run where doses overlap, and are only analogues of those on a surface. The reaction was listed by rule, so the same pair may react faster in another way, and its molecules may never have been made. Each is taken as a monomer, though some, such as BH3 and many of Al's, dimerise. Formulas show which atoms are joined, and no multiple bonds.", "method": {"program": "PySCF 2.15.1, in Gaussian basis sets with density fitting. Elements beyond Kr have scalar-relativistic core potentials, and lighter ones no relativity.", "search": "The learned potential OrbMol-v2 searched each molecule's shapes, conformers and spins. It sought the path from random guesses with the bonds half made, and by drawing the free molecules together, and followed each saddle down on both sides. Isomers of one complex are taken to interconvert freely.", "structures": "The lowest few forms of each molecule and the lowest path's saddles were relaxed in ωB97X-D3(BJ), in def2-TZVP with def2-SVP on C and H. So were that path's intermediates, and the reactants' complex and the deepest one where the potential binds them by over 34 kJ/mol, in one whole spin. That functional also gave the harmonic vibrations (by finite differences), the dipoles, the Mayer bond orders and the Hirshfeld charges, whose free atoms are spherical, spin-restricted Hartree–Fock ones.", "energies": "Single points on those structures in def2-TZVPD, with no counterpoise correction. ωB97M-V is the main method, and each molecule has the spin that is lowest in it. Open shells are unrestricted, and so is a singlet saddle, pair's complex or molecule with a partly filled d shell, where ωB97X-D3(BJ) finds that lower. Those states were tested for stability only in that functional, from which the others start. The d⁰ molecules of Cr, Ru and Os were tested too, unless a doubt says otherwise, but are taken as open shells only where all four functionals prefer that by 8 kJ/mol or more, since exact exchange favours it. Other singlet molecules are restricted and untested. r²SCAN has no exact exchange, and usually puts barriers too low. Spin–orbit coupling is left out, but for the levels of free O, OH and halogen atoms, which are from separate first-order PBE0 runs in our DFT code.", "CCSD(T)": "On restricted Hartree–Fock orbitals with a frozen core, in def2-TZVPP, plus MP2's change on going to def2-QZVPP. It isn't extrapolated to a complete basis. Transition metals' outer s and p shells, and the d shells of Ga to Br and In to I, are correlated in these valence bases with no counterpoise correction, which overbinds their saddles and complexes (by up to 26 kJ/mol, or 39%, in a few tests in MP2).", "thermal_terms": "Ideal gases at 1 bar, of rigid rotors with unscaled harmonic vibrations, each in one conformer. The entropy of modes under about 100 cm⁻¹ is damped by Grimme's formula. All the methods share these terms.", "rates": "Transition-state theory from the free reactants over each saddle, with Eckart's tunnelling. That is in series with their meeting, as hard spheres 5 Å across, and with the products' parting, by detailed balance with such a meeting (or for a single product, with its falling apart at kT/h). They're forward rates, in the limit of high pressure, with any complex in a steady state. An error of 10 kJ/mol changes one eightfold at 300 °C. The shared entropies' error can be tenfold too, and isn't in the spread."}, "known_errors": ["Against measurements on small molecules, ωB97M-V missed three of our five marks. Its reaction enthalpies are off by 7 kJ/mol on average (8%) in 27 cases with no transition metal, which passed, and by 20 (24%) in 14 with one, which missed. Its 16 rates of abstraction are off threefold on average, which passed. Its 12 other rates are off twentyfold, and their changes between like cases by 106%, which missed. The worst are its only two of transition metals: Ti(NMe2)4 with NH3 is ten million times too slow, for no known reason, and Fe(CO)4 with H2, which changes spin, 20,000 times too fast. Its 20 activation energies are off by 7 kJ/mol (42%), which missed. In that order CCSD(T), which lacks that Ti case, is off by 6%, 16%, elevenfold, eightfold and 21%. Four more cases have no calculated rate. Nearly all the rates are of silanes and germanes, and none is of Mo, W, Ru, Rh or Ir, nor of an exchange between centres, a silylation, an addition to an oxo or a transfer of O.", "In 47 random cases with a rate, most of them small, a separate search from other random starts gave one over ten times higher in 1 (2%), by 300,000 times, and over ten times lower in 2.", "DFT refines only the potential's lowest saddle for a stage, unless that fails. "], "molecules": {"CrO2Cl2": {"spin": "singlet", "reacting_bonds": ["Cr–O 1.53 Å, order 2.04"], "charges_e": ["Cr +0.70"], "dipole_D": 0.34, "symmetry_number": 2}, "CO": {"spin": "singlet", "dipole_D": 0.09, "symmetry_number": 1}, "CrOCl2": {"spin": "triplet", "charges_e": ["Cr +0.68"], "dipole_D": 0.71, "symmetry_number": 2}, "CO2": {"spin": "singlet", "reacting_bonds": ["C–O 1.16 Å, order 2.11"], "charges_e": ["C +0.35"], "dipole_D": 0.0, "symmetry_number": 2}}, "reaction_enthalpy_at_298_K_kJ_mol": {"ωB97M-V": -218.5, "PW6B95-D3(BJ)": -221.5, "PBE0-D3(BJ)": -226.8, "r²SCAN-D4": -128.4, "CCSD(T)": -142.4, "range": "98.4 kJ/mol, 52% of their mean size", "signs": "agree"}, "of_which_zero_point_kJ_mol": 4.8, "reaction_entropy_at_298_K_J_mol_K": 18.1, "ωB97M-V_reaction_free_energy_at_1_bar_kJ_mol": {"100 °C": -225.1, "200 °C": -226.5, "300 °C": -227.9, "400 °C": -229.2}, "paths": [{"whole_spin": "singlet", "tries": 240, "path": "The lowest found. A lower one may exist.", "stages": [{"saddle_between": "the reactants' complex and the products' complex, by descents in DFT", "imaginary_mode_cm-1": "650i", "enthalpy_over_the_free_reactants_at_298_K_kJ_mol": {"ωB97M-V": 83.3, "PW6B95-D3(BJ)": 71.3, "PBE0-D3(BJ)": 62.7, "r²SCAN-D4": 58.3, "range": "25.0 kJ/mol, 36% of their mean size", "signs": "agree"}, "of_which_zero_point_kJ_mol": 0.0, "entropy_at_298_K_J_mol_K": -124.8, "parting": ["Cr–O 1.65 Å, order 1.27"], "forming": ["C–O 1.81 Å, order 0.43"], "charge_on_the_first_reactants_atoms_e": -0.12, "spin_on_them": -0.33, "structure_Å": "Cr 0.00 0.00 0.00; Cl 0.03 -0.82 1.95; Cl 0.97 1.87 -0.11; O -1.63 0.16 -0.21; O 0.52 -1.05 -0.98; C -2.86 -0.38 1.01; O -3.94 -0.02 1.02"}], "lowest_complexes_found": [{"what": "the products' complex", "enthalpy_over_the_free_reactants_at_298_K_kJ_mol": {"ωB97M-V": -200.4, "PW6B95-D3(BJ)": -199.3, "PBE0-D3(BJ)": -205.6, "r²SCAN-D4": -120.6, "range": "85.0 kJ/mol, 47% of their mean size", "signs": "agree"}, "entropy_at_298_K_J_mol_K": -112.5, "parting": ["Cr–O 2.20 Å, order 0.20"], "forming": ["C–O 1.18 Å, order 1.73"], "other_bonds_between_the_two": ["O–O 2.32 Å, order 0.21"], "charge_on_the_first_reactants_atoms_e": -0.3, "spin_on_them": 0.0}]}, {"whole_spin": "triplet", "tries": 80, "path": "The lowest found, which DFT didn't confirm whole, so it has no rate. A lower one may exist.", "stages": [{"no_way_in": "The potential has a fall into the products' complex, but in ωB97X-D3(BJ) that starts 168 kJ/mol above the free reactants in their lowest states, so it says nothing of their barrier."}]}], "rates": {"whole_spin": "singlet", "°C": [100, 200, 300, 400], "log10_rate_constant_cm3_per_molecule_and_s": {"ωB97M-V": [-24.5, -22.0, -20.3, -19.1], "PW6B95-D3(BJ)": [-22.9, -20.7, -19.2, -18.2], "PBE0-D3(BJ)": [-21.7, -19.7, -18.4, -17.5], "r²SCAN-D4": [-21.0, -19.2, -18.0, -17.2], "range": [3.5, 2.8, 2.3, 1.9]}, "ωB97M-V_log10_chance_per_collision": [-15.2, -12.7, -11.1, -9.9], "ωB97M-V_limited_at_300_°C_by": "a saddle", "ωB97M-V_tunnelling_factor_at_the_highest_saddle": [1.3, 1.2, 1.1, 1.1]}, "doubts": ["Some of these results are doubtful; see the notes after them."], "notes_on_the_results": {"doubts": ["The singlet saddle mixes spins (⟨S²⟩ is 0.53 in ωB97M-V, for 0), so one determinant describes it poorly, and nothing was projected out.", "A complex mixes spins (⟨S²⟩ is 0.96 in ωB97M-V, for 0), so one determinant describes it poorly, and nothing was projected out.", "The rate is the singlet path's, which the products in their lowest spins can reach only by a change of spin. That crossing wasn't calculated, and can make it far slower, unless they can first form in that spin at little cost."]}, "run_times": ["search over shapes, conformers and spins, with the learned potential OrbMol-v2, 4 runs (2 to 5 atoms): 16 to 19 s each on 4 vCPUs (AMD EPYC).", "ωB97X-D3(BJ) relaxations and vibrations, and single points in four functionals, in PySCF, 2 runs (5 atoms): 191 to 1,545 s each on 8 vCPUs (AMD EPYC, Intel Xeon).", "ωB97X-D3(BJ) relaxations and vibrations, and single points in four functionals, in PySCF, 2 runs (2 to 3 atoms): 20 to 24 s each on 4 vCPUs (AMD EPYC).", "ωB97X-D3(BJ) relaxations and vibrations, and single points in four functionals, in PySCF (4 atoms): 905 s on 16 vCPUs (AMD EPYC).", "search for a reaction's path, with the learned potential OrbMol-v2, 3 runs (7 atoms): 139 to 177 s each on 16 vCPUs (AMD EPYC, Intel Xeon).", "ωB97X-D3(BJ) saddle search and vibrations, and single points in four functionals, in PySCF (7 atoms): 2,179 s on 8 vCPUs (AMD EPYC).", "ωB97X-D3(BJ) relaxation of a complex, its vibrations, and single points in four functionals, in PySCF (7 atoms): 1,177 s on 8 vCPUs (AMD EPYC).", "ωB97X-D3(BJ) single points along a path, in PySCF (7 atoms): 1,446 s on 8 vCPUs (AMD EPYC).", "CCSD(T) in a triple-zeta basis, and MP2 in that and a quadruple-zeta one, in PySCF, 2 runs (4 to 5 atoms): 278 to 417 s each on 8 vCPUs (AMD EPYC).", "CCSD(T) in a triple-zeta basis, and MP2 in that and a quadruple-zeta one, in PySCF, 2 runs (2 to 3 atoms): 6 to 12 s each on 4 vCPUs (AMD EPYC)."]}